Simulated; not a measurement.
{"formula": "Ni5AlSi", "space_group": "P4/mmm", "property": "plasma frequency and Fermi velocity", "method": {"name": "r²SCAN", "program": "The DFT code and BoltzTraP2 26.3.1", "known_error": "In our tests on 28 metals, its plasma frequencies missed the measured ones by 13% in the median and were mostly too high, most of all in the magnets Fe and FeSn, at 1.7 and 2.6 times the measured."}, "notes": ["BoltzTraP2 interpolated the bands from 581 irreducible k-points. The sums over the Fermi surface are at 300 K, without spin–orbit coupling. The plasma frequency is Drude's, unscreened. All electrons are taken to have one mean free path λ, which isn't calculated. Correlations that make electrons heavier are left out.", "These are the figures of the magnetic order that is given, and can change much with that order."], "caution": "The crystal's structure or ground state is in some doubt; see the notes after the results.", "values": {"plasma_frequency_eV": 3.87, "rms_fermi_velocity_1e5_m_per_s": 3.18, "resistivity_times_mean_free_path_1e-16_ohm_m2": 12.7, "lowest_plasma_frequency_eV": 3.73, "highest_plasma_frequency_eV": 4.14, "resistivity_times_mean_free_path_along_best_axis_1e-16_ohm_m2": 11.0, "resistivity_times_mean_free_path_along_worst_axis_1e-16_ohm_m2": 13.8, "spin_polarisation_of_current_percent": 5}, "structure": {"cell": {"a": 3.599, "c": 6.19}, "sites": [["Ni", "1a", 0, 0, 0], ["Ni", "4i", 0, 0.5, 0.28], ["Al", "1c", 0.5, 0.5, 0], ["Si", "1b", 0, 0, 0.5]], "relaxed_in": "r²SCAN", "starting_structure": "a guess, made by putting other elements into a known structure and scaling its cell"}, "ground_state": {"method": "r²SCAN", "program": "dft", "energy_above_hull_meV_per_atom": 68, "magnetic_order": "ferromagnetic", "kind_of_order_is_decided_in_this_method": false}, "notes_on_the_results": {"notes": ["The plasma frequency is 3.73 eV in the ab plane and 4.14 along c, with a root mean square of 3.87.", "The resistivity times λ is 13.8 × 10⁻¹⁶ Ω m² in the ab plane and 11.0 along c, with a harmonic mean of 12.7.", "The mean plasma frequency is 2.81 eV for the majority spin and 2.67 eV for the minority spin, which add in squares. In these sums the two spins have 0.15 and 0.50 states per eV and atom, with root-mean-square velocities of 4.80 and 2.49 × 10⁵ m/s. With one relaxation time, the current's spin polarisation is 5%, in favour of the majority spin.", "The remaining notes are on the crystal's structure and ground state.", "The magnetic order is undecided, since the lowest states are too close to rank with confidence. DFT often gives a metal weak moments that the real one lacks, so this one's may not be real."]}, "run_times": {"this_property": ["r²SCAN single point with band energies, 5 runs (7 atoms, 1,152 k-points, spin-polarised): from 9 s (bands at 105 k-points) to 18 s (bands at 320 k-points) on 16 vCPUs (AMD EPYC), summing to 74 s.", "BoltzTraP2, band interpolation and Boltzmann transport, 3 runs (7 atoms): from 7 s (13 bands, 105 irreducible k-points) to 8 s (14 bands, 581 irreducible k-points) on 4 vCPUs (AMD EPYC), summing to 23 s.", "Together these used 21 vCPU-minutes."]}}